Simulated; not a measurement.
{"material": "P-3m1 Sb₂Te(0001) on P6₃/mmc WS₂(0001)", "family": "metals on semiconductors and insulators", "design": {"substrate": "WS2", "film": "Sb2Te", "fit": 1}, "method": "One abrupt interface between two stoichiometric slabs in vacuum, at 0 K, with the film strained to the substrate. Each crystal was relaxed beforehand in r²SCAN+rVV10 in VASP. The learned potential PET-MAD ranked its faces and endings, and with D3 chose the arrangement, and but for a ferromagnet set the film's thinning and inner displacements and each slab's far face, which DFT holds as they are. r²SCAN+rVV10 in our DFT code (PAW, 480 eV, dipole correction) relaxed up to 6 Å on each side of the interface, and the same atoms of each slab alone, for up to three pairs of endings. The values are those of the pair with the highest work of separation less what its two cuts cost in the potential. Band edges are those of the unstrained bulk crystals in HSE06, plus any spin–orbit shift from r²SCAN in VASP, lined up by the atoms' potentials in each slab's middle, and followed to the interface along any field there.", "check_against_measurements": {"summary": "The barriers were compared with published measurements on 249 pairs, whatever face was measured and with a pair's two barriers related by its measured gap, and were 0.45 eV off for electrons and 0.53 for holes (root mean square), with the largest misses on wide gaps. Their differences between two substrates under one metal beat predicting none, though for electrons only narrowly without the gaps of over 5 eV, but those between two metals on one substrate didn't: they were 0.44 eV off against 0.38, though 70% of those measured at 0.2 eV or more had the right sign. The works were compared with those of 62 pairs, mostly from liquid drops on ceramics or glass and then raised by 28% (the median by which the solid metals' calculated surface energies exceed their liquids' measured surface tensions), and were 0.76 J/m² too high on average, most of all on nitrides, SiC and diamond, and their differences were worse than predicting none (1.04 against 0.54 J/m²). The dipole is unchecked. Where two metals' barriers were calculated to differ by 0.65 eV or more, the measured difference was typically a third of that, so a ranking of metals is the calculation's, and may not hold in real contacts. The 25 electron barriers that were calculated at 0.6 eV or less, with 1.5 eV or more for holes, were 0.5 eV too low on average. About a fifth of the library was added after this comparison: most of its magnets, ordered alloys and semimetals, every crystal of over 24 atoms, and those with Pr, Nd or a noble gas. Eleven electron barriers with those metals, seven of them Cr's, were then 0.77 eV off, or 0.43 without Cr on BN, which was 2.2 eV too low. Three more were stopped unfinished.", "properties": {"electron barrier": {"bar": "missed, with an error in a change of substrate of 0.63 eV, against a bar of 0.40 and 1.31 for predicting no change", "least_change_taken_as_resolved": "0.65 eV"}, "hole barrier": {"bar": "missed, with an error in a change of substrate of 0.80 eV, against a bar of 0.40 and 1.71 for predicting no change", "least_change_taken_as_resolved": "0.8 eV"}}, "failed": {"a barrier's change between two metals on one substrate": "an error of 0.44 eV, against a bar of 0.40 and 0.38 for predicting no change", "work of separation": "an error in a change of 1.04 J/m², against a bar of 0.45 and 0.54 for predicting no change"}}, "known_limit": "Against measurements of liquid metals on crystals with a gap, this method's works of separation did worse than predicting no change. They are those of ideal, clean faces, and can be many times the measured ones, above all on diamond, SiC and nitrides. Where a line on other endings gives only their values, their warnings weren't printed. Such an ending may have a field, charge in its bands, next to no gap or rearranged atoms, as about half of those in a test of junctions did.", "warnings": ["Nothing tests whether the two crystals would react, or whether this interface could be grown. Other faces, endings or oxygen contents can give very different values."], "substrate": {"formula": "WS2", "space_group": "P6_3/mmc", "lattice_lengths_A": [3.167, 3.167, 12.419], "face": "(0001)", "cells_in_the_ending": 1, "outer_planes_before_relaxing": "S, W at 1.6 Å", "hse06_gap_eV": 1.5, "spin_orbit_coupling_included": true, "bare_ionisation_energy_eV": 5.46, "bare_electron_affinity_eV": 3.95}, "film": {"formula": "Sb2Te", "space_group": "P-3m1", "lattice_lengths_A": [4.316, 4.316, 17.768], "face": "(0001)", "cells_in_the_ending": 1, "outer_planes_before_relaxing": "Te, Sb at 1.7 Å", "bare_work_function_eV": 4.05}, "fit": "4 cells of Sb₂Te(0001) on 7 of WS₂(0001), with [1-210] along [5-4-10], in 60.8 Å² and 120 atoms; the film is strained by −2.9% and −2.9% in the plane and +4.6% along its normal", "values": {"electron_barrier_eV": 0.28, "hole_barrier_eV": 1.22, "work_of_separation_J_per_m2": 0.28, "shortest_distance_across_A": 3.54, "interface_dipole_eV": -0.18}, "standard_errors": {"interface_dipole_eV": 0.01, "shortest_distance_across_A": 0.04}, "definitions": {"electron_barrier_eV": "The substrate's conduction edge less the Fermi level.", "hole_barrier_eV": "The Fermi level less the substrate's valence edge.", "work_of_separation_J_per_m2": "The energy to part the interface into two relaxed slabs, with the film still strained.", "shortest_distance_across_A": "The shortest distance between an atom of the substrate and one of the film.", "interface_dipole_eV": "How far joining raises the film's levels against the substrate's, from where a common vacuum level puts them.", "standard_errors": "Rough allowances for tied endings, a field in a slab or charge in r²SCAN's bands. They aren't statistical, and leave out the method's own error."}, "search": ["the learned potential PET-MAD, with D3's dispersion, relaxed 32 placings of 2 pairs of endings, and has a work of separation of 0.33 J/m² for this one", "WS₂ ends, before relaxing and in one cell of its face, in S, W at 1.6 Å", "Sb₂Te ends, before relaxing and in one cell of its face, in Te, Sb at 1.7 Å"], "other_endings": ["in the same DFT with Sb₂Te ending in Sb, Sb at 1.5 Å, which ranks 0.01 J/m² behind: electron barrier 0.29 eV, hole barrier 1.22 eV, dipole −0.20 eV and work of separation 0.27 J/m²", "another pair of endings ties with the first, in this ranking or in the potential's alone, so its values could have come first"], "bonding": "shortest distance across 3.54 Å (Te–S, the film's atom first); contacts within 1.17 times their covalent radii and 0.7 Å of both atoms' shortest: none", "structure": {"cell_A": [[-1.584, 8.229, 0.0], [-6.335, -5.486, 0.0], [0.0, 0.0, 56.0]], "symbols": "S W S S W S S W S S W S S W S S W S S W S S W S S W S S W S S W S S W S S W S S W S S W S S W S S W S S W S S W S S W S S W S S W S S W S S W S S W S S W S S W S S W S Sb Sb Sb Sb Te Sb Te Sb Te Sb Sb Sb Sb Te Sb Te Sb Te Sb Sb Sb Sb Te Sb Te Sb Te Sb Sb Sb Sb Te Sb Te Sb Te", "substrate_atoms": 84, "positions_from_the_learned_potential_A": [[-3.17, -1.83, 7.59], [-4.75, -0.92, 9.15], [-3.17, -1.83, 10.71], [-4.75, -0.91, 13.76], [-3.17, -1.83, 15.32], [-4.75, -0.91, 16.89], [-3.17, -1.83, 19.97], [-4.75, -0.91, 21.53], [-3.17, -1.83, 23.1], [-4.75, -0.91, 26.15], [-3.17, -1.83, 27.7], [-4.75, -0.92, 29.27], [-4.75, 0.91, 7.59], [-6.34, 1.83, 9.15], [-4.75, 0.91, 10.71], [-6.33, 1.83, 13.76], [-4.75, 0.91, 15.32], [-6.33, 1.83, 16.89], [-4.75, 0.91, 19.97], [-6.33, 1.83, 21.53], [-4.75, 0.91, 23.1], [-6.33, 1.83, 26.15], [-4.75, 0.92, 27.72], [-6.33, 1.83, 29.28], [-1.58, 0.91, 7.59], [-3.17, 1.83, 9.15], [-1.58, 0.91, 10.71], [-3.17, 1.83, 13.76], [-1.58, 0.91, 15.32], [-3.17, 1.83, 16.89], [-1.58, 0.91, 19.97], [-3.17, 1.83, 21.53], [-1.58, 0.91, 23.1], [-3.17, 1.83, 26.15], [-1.58, 0.92, 27.71], [-3.16, 1.83, 29.27], [-3.17, 3.66, 7.59], [-4.75, 4.57, 9.15], [-3.17, 3.66, 10.71], [-4.75, 4.57, 13.76], [-3.17, 3.66, 15.32], [-4.75, 4.57, 16.89], [-3.17, 3.66, 19.97], [-4.75, 4.57, 21.53], [-3.17, 3.66, 23.1], [-4.75, 4.57, 26.14], [-3.16, 3.66, 27.7], [-4.74, 4.57, 29.26], [-6.33, 3.66, 7.59], [-6.34, -3.66, 9.15], [-6.33, 3.66, 10.71], [-6.33, -3.66, 13.76], [-6.33, 3.66, 15.32], [-6.33, -3.66, 16.89], [-6.33, 3.66, 19.97], [-6.33, -3.66, 21.53], [-6.33, 3.66, 23.1], [-6.33, -3.65, 26.15], [-6.33, 3.66, 27.71], [-6.33, -3.66, 29.28], [-6.33, -1.83, 7.59], [-1.58, 4.57, 9.15], [-6.33, -1.83, 10.71], [-1.58, 4.57, 13.76], [-6.33, -1.83, 15.32], [-1.58, 4.57, 16.89], [-6.33, -1.83, 19.97], [-1.58, 4.57, 21.53], [-6.33, -1.83, 23.1], [-1.58, 4.57, 26.14], [-6.33, -1.83, 27.71], [-1.58, 4.58, 29.26], [-1.58, 6.4, 7.59], [-1.58, -0.92, 9.15], [-1.58, 6.4, 10.71], [-1.58, -0.91, 13.76], [-1.58, 6.4, 15.32], [-1.58, -0.91, 16.89], [-1.58, 6.4, 19.97], [-1.58, -0.91, 21.53], [-1.58, 6.4, 23.1], [-1.58, -0.91, 26.14], [-1.58, 6.41, 27.71], [-1.59, -0.92, 29.26], [-6.21, 2.6, 48.41], [-6.21, -3.8, 46.84], [-5.42, 4.88, 44.46], [-6.21, 2.6, 42.89], [-6.21, -3.8, 40.16], [-5.42, 4.88, 38.41], [-6.21, 2.59, 36.43], [-6.21, -3.8, 34.41], [-3.86, -3.33, 32.68], [-2.25, 1.23, 48.41], [-3.84, 3.06, 46.84], [-1.46, 3.51, 44.46], [-2.25, 1.23, 42.89], [-3.84, 3.06, 40.16], [-1.46, 3.51, 38.41], [-2.26, 1.23, 36.43], [-3.83, 3.05, 34.39], [-1.46, 3.49, 32.67], [-5.42, -1.51, 48.41], [-7.0, 0.32, 46.84], [-4.63, 0.77, 44.46], [-5.42, -1.52, 42.89], [-7.0, 0.31, 40.16], [-4.62, 0.77, 38.41], [-5.42, -1.51, 36.43], [-6.99, 0.31, 34.38], [-4.62, 0.78, 32.64], [-3.04, 5.34, 48.41], [-3.04, -1.05, 46.84], [-2.25, 7.63, 44.46], [-3.04, 5.34, 42.89], [-3.04, -1.06, 40.16], [-2.25, 7.63, 38.41], [-3.04, 5.34, 36.42], [-3.03, -1.05, 34.39], [-2.23, 7.64, 32.67]], "relaxed_positions_A": [[-3.17, -1.83, 7.59], [-4.75, -0.92, 9.15], [-3.17, -1.83, 10.71], [-4.75, -0.91, 13.76], [-3.17, -1.83, 15.32], [-4.75, -0.91, 16.89], [-3.17, -1.83, 19.97], [-4.75, -0.91, 21.53], [-3.17, -1.83, 23.1], [-4.75, -0.91, 26.16], [-3.17, -1.83, 27.71], [-4.75, -0.92, 29.29], [-4.75, 0.91, 7.59], [-6.34, 1.83, 9.15], [-4.75, 0.91, 10.71], [-6.33, 1.83, 13.76], [-4.75, 0.91, 15.32], [-6.33, 1.83, 16.89], [-4.75, 0.91, 19.97], [-6.33, 1.83, 21.53], [-4.75, 0.91, 23.1], [-6.33, 1.83, 26.16], [-4.75, 0.91, 27.72], [-6.34, 1.83, 29.29], [-1.58, 0.91, 7.59], [-3.17, 1.83, 9.15], [-1.58, 0.91, 10.71], [-3.17, 1.83, 13.76], [-1.58, 0.91, 15.32], [-3.17, 1.83, 16.89], [-1.58, 0.91, 19.97], [-3.17, 1.83, 21.53], [-1.58, 0.91, 23.1], [-3.17, 1.83, 26.16], [-1.58, 0.92, 27.72], [-3.16, 1.83, 29.29], [-3.17, 3.66, 7.59], [-4.75, 4.57, 9.15], [-3.17, 3.66, 10.71], [-4.75, 4.57, 13.76], [-3.17, 3.66, 15.32], [-4.75, 4.57, 16.89], [-3.17, 3.66, 19.97], [-4.75, 4.57, 21.53], [-3.17, 3.66, 23.1], [-4.75, 4.57, 26.15], [-3.16, 3.66, 27.71], [-4.74, 4.57, 29.27], [-6.33, 3.66, 7.59], [-6.34, -3.66, 9.15], [-6.33, 3.66, 10.71], [-6.33, -3.66, 13.76], [-6.33, 3.66, 15.32], [-6.33, -3.66, 16.89], [-6.33, 3.66, 19.97], [-6.33, -3.66, 21.53], [-6.33, 3.66, 23.1], [-6.33, -3.66, 26.16], [-6.33, 3.66, 27.72], [-6.33, -3.66, 29.29], [-6.33, -1.83, 7.59], [-1.58, 4.57, 9.15], [-6.33, -1.83, 10.71], [-1.58, 4.57, 13.76], [-6.33, -1.83, 15.32], [-1.58, 4.57, 16.89], [-6.33, -1.83, 19.97], [-1.58, 4.57, 21.53], [-6.33, -1.83, 23.1], [-1.58, 4.58, 26.15], [-6.33, -1.83, 27.72], [-1.58, 4.58, 29.27], [-1.58, 6.4, 7.59], [-1.58, -0.92, 9.15], [-1.58, 6.4, 10.71], [-1.58, -0.91, 13.76], [-1.58, 6.4, 15.32], [-1.58, -0.91, 16.89], [-1.58, 6.4, 19.97], [-1.58, -0.91, 21.53], [-1.58, 6.4, 23.1], [-1.58, -0.91, 26.15], [-1.58, 6.41, 27.71], [-1.59, -0.92, 29.27], [-6.21, 2.61, 48.47], [-6.21, -3.79, 46.89], [-5.42, 4.9, 44.51], [-6.21, 2.61, 42.94], [-6.21, -3.79, 40.21], [-5.41, 4.9, 38.46], [-6.21, 2.59, 36.45], [-6.2, -3.78, 34.46], [-3.86, -3.34, 32.72], [-2.25, 1.24, 48.47], [-3.83, 3.07, 46.89], [-1.46, 3.52, 44.51], [-2.25, 1.24, 42.94], [-3.83, 3.07, 40.21], [-1.45, 3.52, 38.46], [-2.26, 1.23, 36.46], [-3.83, 3.07, 34.43], [-1.46, 3.48, 32.71], [-5.42, -1.5, 48.47], [-7.0, 0.33, 46.89], [-4.63, 0.78, 44.51], [-5.42, -1.5, 42.94], [-7.0, 0.32, 40.21], [-4.62, 0.78, 38.46], [-5.41, -1.52, 36.45], [-6.99, 0.33, 34.43], [-4.63, 0.77, 32.69], [-3.04, 5.35, 48.47], [-3.04, -1.04, 46.89], [-2.25, 7.64, 44.51], [-3.04, 5.35, 42.94], [-3.04, -1.05, 40.21], [-2.24, 7.64, 38.46], [-3.04, 5.34, 36.45], [-3.03, -1.04, 34.43], [-2.23, 7.63, 32.71]], "largest_force_eV_per_A": 0.027}, "run_times": ["structure search with the learned potential PET-MAD and D3 (120 atoms): 159 s on 16 vCPUs (AMD EPYC).", "r²SCAN+rVV10 potentials and edges of a bulk crystal in our DFT code (6 atoms): 7 s on 16 vCPUs (AMD EPYC).", "HSE06 band edges of a bulk crystal in our DFT code (6 atoms): 10 s on 16 vCPUs (AMD EPYC).", "r²SCAN+rVV10 relaxation of a slab in our DFT code, 5 runs (36 to 120 atoms): 17 to 166 s each on 16 vCPUs (AMD EPYC).", "r²SCAN+rVV10 single point of a slab in our DFT code, 2 runs (120 atoms): 224 to 393 s each on 60 vCPUs (AMD EPYC).", "r²SCAN+rVV10 single point of a slab in our DFT code, 3 runs (36 to 84 atoms): 29 to 553 s each on 16 vCPUs (AMD EPYC, Intel Xeon)."]}